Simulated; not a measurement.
{"material": "R-3m RbLaSe₂(10-11) on C2/m PaOBr₃(001)", "family": "junctions of semiconductors and insulators", "design": {"substrate": "PaOBr3", "film": "RbLaSe2", "fit": 1}, "method": "One abrupt interface between two stoichiometric slabs in vacuum, at 0 K, with the film strained to the substrate. Indices are on the axes of each space group's standard setting. Each crystal was relaxed beforehand in r²SCAN+rVV10 in VASP. The learned potential PET-MAD ranked its faces and endings, and with D3 chose the arrangement, and but for magnetic metals and some other magnets set the film's thinning and inner displacements and each slab's far face, which DFT holds as they are. r²SCAN+rVV10 in our DFT code (PAW, 480 eV, dipole correction) relaxed up to 6 Å on each side of the interface, and the same atoms of each slab alone, for up to three pairs of endings. The values are those of the pair with the highest work of separation less the cost of its two cuts, which is the potential's less what the bare slabs gain in DFT. Band edges are those of the unstrained bulk crystals in HSE06, plus any spin–orbit shift from r²SCAN in VASP, lined up by the atoms' potentials in each slab's middle, and followed to the interface along any field there.", "check_against_measurements": {"summary": "The valence offsets were compared with published measurements on 103 pairs, whatever face was measured, and the conduction offsets on 40, many of them derived from measured gaps. They were 0.91 and 0.93 eV off (root mean square). Half of the valence offsets were within 0.38 eV, but 19 missed by over 1 eV, and the worst by 3.9 eV. Sorted afterwards, those with a face that is said to be made neutral by a partly filled plane, or with a warning of a field, did no better than predicting no change, and those with a gap of over 6 eV were about 1.2 eV off. The work and the dipole are unchecked. About a fifth of the library was added after this comparison: most of its magnets, ordered alloys and semimetals, every crystal of over 24 atoms, and those with Pr, Nd or a noble gas.", "properties": {"valence offset": {"bar": "missed, with a mean error in a change of 0.92 eV, against a bar of 0.35 and 1.76 for predicting no change", "least_change_taken_as_resolved": "0.95 eV"}, "conduction offset": {"bar": "missed, with a mean error in a change of 0.70 eV, against a bar of 0.35 and 1.42 for predicting no change", "least_change_taken_as_resolved": "0.95 eV"}}}, "known_limit": "Our DFT code often warns that a k-mesh, which is shifted off Γ, lacks the crystal's symmetry. For 107 bulk crystals with that warning, the HSE06 gaps were within 0.1 eV of VASP's. Its effect on the slabs is untested.", "warnings": ["Nothing tests how far the two crystals would react in time, or whether this interface could be grown. Other faces, endings or oxygen contents can give very different values."], "caution": "Some of these results are doubtful; see the notes after them.", "substrate": {"formula": "PaOBr3", "space_group": "C2/m", "lattice_lengths_A": [17.25, 3.999, 9.626], "face": "(001)", "cells_in_the_ending": 1, "outer_planes_before_relaxing": "Br, PaBr at 2.0 Å, Br at 2.2 Å", "on_the_relaxed_bare_face": "each element's outermost atom lies at a depth of 0.0 Å for Br, 2.2 Å for Pa and 3.0 Å for O", "hse06_gap_eV": 2.8, "r2scan_rvv10_gap_without_spin_orbit_coupling_eV": 2.04, "spin_orbit_coupling_included": true, "bare_ionisation_energy_eV": 7.63, "bare_electron_affinity_eV": 4.83}, "film": {"formula": "RbLaSe2", "space_group": "R-3m", "lattice_lengths_A": [4.443, 4.443, 23.658], "face": "(10-11)", "cells_in_the_ending": 2, "outer_planes_before_relaxing": "Rb, Se₂ at 0.9 Å, La₂ at 1.9 Å, Se₂ at 2.9 Å", "on_the_relaxed_bare_face": "each element's outermost atom lies at a depth of 0.0 Å for Rb, 0.9 Å for Se and 2.1 Å for La", "note": "The lattice lengths are the unstrained crystal's, and the bare levels the strained film's.", "hse06_gap_eV": 2.87, "r2scan_rvv10_gap_without_spin_orbit_coupling_eV": 2.58, "spin_orbit_coupling_included": true, "bare_ionisation_energy_eV": 4.71, "bare_electron_affinity_eV": 1.84}, "fit": "2 cells of RbLaSe₂(10-11) on 2 of PaOBr₃(001), with [01-1-1] along [010], in 69.0 Å² and 100 atoms; the film is strained by +1.4% and −4.2% in the plane and +1.0% along its normal", "values": {"valence_offset_eV": 1.87, "conduction_offset_eV": 1.94, "work_of_separation_J_per_m2": 0.27, "shortest_distance_across_A": 3.3, "interface_dipole_eV": -1.05, "alignment": "staggered (type II), with the lower conduction edge in PaOBr₃ and the higher valence edge in RbLaSe₂"}, "standard_errors": {}, "definitions": {"valence_offset_eV": "The film's valence edge less the substrate's.", "conduction_offset_eV": "The film's conduction edge less the substrate's.", "work_of_separation_J_per_m2": "The energy to part the interface into two relaxed slabs, with the film still strained.", "shortest_distance_across_A": "The shortest distance between an atom of the substrate and one of the film.", "interface_dipole_eV": "How far joining raises the film's levels against the substrate's, from where a common vacuum level puts them."}, "search": ["the learned potential PET-MAD, with D3's dispersion, relaxed 32 placings, and has a work of separation of 0.56 J/m² for this one", "PaOBr₃ ends, before relaxing and in one cell of its face, in Br, PaBr at 2.0 Å, Br at 2.2 Å", "RbLaSe₂(10-11) is made neutral by a partly filled outer plane, and ends, before relaxing and in 2 cells of its face, in Rb, Se₂ at 0.9 Å, La₂ at 1.9 Å, Se₂ at 2.9 Å"], "other_endings": [], "bonding": "shortest distance across 3.30 Å (La–Br, the film's atom first); contacts within 1.17 times their covalent radii and 0.7 Å of both atoms' shortest: La–Br 1.4 per nm² at 3.30 Å, Rb–Br 4.3 per nm² at 3.51–3.80 Å", "structure": {"cell_A": [[-7.998, 0.0, 0.0], [-1.999, -8.625, 0.0], [0.0, 0.0, 60.48]], "symbols": "Br Br Pa Br O O Br Pa Br Br Br Br Pa Br O O Br Pa Br Br Br Br Pa Br O O Br Pa Br Br Br Br Pa Br O O Br Pa Br Br Br Br Pa Br O O Br Pa Br Br Br Br Pa Br O O Br Pa Br Br Rb Se Se La La Se Se Rb Rb Se Se La La Se Se Rb Rb Se Se La La Se Se Rb Rb Se Se La La Se Se Rb Rb Se Se La La Se Se Rb", "substrate_atoms": 60, "positions_from_the_learned_potential_A": [[-4.0, -6.73, 7.76], [-4.0, -0.9, 9.76], [-6.01, -6.86, 9.96], [-5.99, -4.19, 10.07], [-4.0, -6.89, 10.83], [-6.0, -7.03, 12.37], [-6.0, -1.13, 13.17], [-4.0, -7.09, 13.26], [-4.0, -4.44, 13.54], [-6.0, -7.22, 15.41], [-4.0, -2.17, 16.44], [-6.0, -4.94, 18.31], [-6.0, -2.3, 18.59], [-4.0, -8.26, 18.68], [-4.0, -2.33, 19.47], [-6.0, -2.55, 20.89], [-4.0, -5.25, 21.68], [-4.0, -2.59, 21.77], [-6.0, -8.57, 22.05], [-6.0, -2.72, 23.92], [-6.0, -6.29, 24.95], [-6.0, -0.44, 26.82], [-4.0, -6.42, 27.1], [-4.0, -3.76, 27.19], [-6.01, -6.44, 28.04], [-3.99, -6.66, 29.52], [-3.94, -0.88, 29.94], [-5.99, -6.83, 30.34], [-6.07, -4.21, 31.2], [-4.11, -7.16, 32.5], [-8.0, -6.73, 7.76], [-8.0, -0.9, 9.76], [-2.01, -6.86, 9.96], [-1.99, -4.19, 10.07], [-8.0, -6.89, 10.83], [-2.0, -7.03, 12.37], [-2.0, -1.13, 13.17], [-8.0, -7.09, 13.26], [-8.0, -4.44, 13.54], [-2.0, -7.22, 15.41], [-8.0, -2.17, 16.44], [-2.0, -4.94, 18.31], [-2.0, -2.3, 18.59], [-8.0, -8.26, 18.68], [-8.0, -2.33, 19.47], [-2.0, -2.55, 20.89], [-8.0, -5.25, 21.68], [-8.0, -2.59, 21.77], [-2.0, -8.57, 22.05], [-2.0, -2.72, 23.92], [-2.0, -6.29, 24.95], [-2.0, -0.44, 26.82], [-8.0, -6.42, 27.1], [-8.0, -3.76, 27.19], [-1.99, -6.53, 28.03], [-8.0, -6.75, 29.59], [-8.07, -0.95, 30.16], [-2.02, -6.92, 30.36], [-1.86, -4.25, 30.78], [-7.84, -7.64, 32.56], [-0.34, -0.66, 52.72], [-4.05, -6.58, 51.76], [-3.15, -2.16, 51.84], [-5.01, -4.07, 50.68], [-6.07, -8.32, 50.62], [-6.42, -1.42, 49.81], [-7.36, -5.71, 49.77], [-2.22, -7.15, 48.92], [-1.25, -2.91, 49.0], [-4.09, -4.3, 47.92], [-3.09, -0.01, 47.9], [-5.38, -1.72, 46.97], [-6.38, -6.03, 46.97], [-8.58, -7.74, 45.94], [-7.58, -3.42, 45.94], [-2.42, -4.87, 45.05], [-1.42, -0.56, 45.05], [-4.26, -2.0, 44.16], [-5.26, -6.32, 44.16], [-7.46, -8.02, 43.14], [-6.46, -3.71, 43.14], [-8.66, -5.41, 42.11], [-7.66, -1.1, 42.11], [-2.5, -2.55, 41.22], [-3.5, -6.86, 41.22], [-6.33, -8.31, 40.33], [-5.33, -3.99, 40.33], [-7.55, -5.73, 39.25], [-6.53, -1.41, 39.22], [-0.79, -3.14, 38.35], [-1.8, -7.46, 38.38], [-2.65, -0.19, 37.22], [-3.68, -4.54, 37.33], [-6.53, -6.04, 36.55], [-5.49, -1.71, 36.5], [-7.79, -3.47, 35.55], [-8.86, -7.68, 35.5], [-0.77, -0.99, 34.59], [-1.91, -5.15, 34.65], [-3.48, -2.31, 33.02]], "relaxed_positions_A": [[-4.0, -6.73, 7.76], [-4.0, -0.9, 9.76], [-6.01, -6.86, 9.96], [-5.99, -4.19, 10.07], [-4.0, -6.89, 10.83], [-6.0, -7.03, 12.37], [-6.0, -1.13, 13.17], [-4.0, -7.09, 13.26], [-4.0, -4.44, 13.54], [-6.0, -7.22, 15.41], [-4.0, -2.17, 16.44], [-6.0, -4.94, 18.31], [-6.0, -2.3, 18.59], [-4.0, -8.26, 18.68], [-4.0, -2.33, 19.47], [-6.0, -2.55, 20.89], [-4.0, -5.25, 21.68], [-4.0, -2.59, 21.77], [-6.0, -8.57, 22.05], [-6.0, -2.72, 23.92], [-6.0, -6.29, 24.95], [-6.0, -0.44, 26.82], [-4.0, -6.42, 27.1], [-4.0, -3.76, 27.19], [-6.0, -6.48, 27.99], [-3.99, -6.7, 29.4], [-3.98, -0.88, 29.99], [-5.99, -6.81, 30.26], [-6.06, -4.17, 30.88], [-4.08, -7.08, 32.39], [-8.0, -6.73, 7.76], [-8.0, -0.9, 9.76], [-2.01, -6.86, 9.96], [-1.99, -4.19, 10.07], [-8.0, -6.89, 10.83], [-2.0, -7.03, 12.37], [-2.0, -1.13, 13.17], [-8.0, -7.09, 13.26], [-8.0, -4.44, 13.54], [-2.0, -7.22, 15.41], [-8.0, -2.17, 16.44], [-2.0, -4.94, 18.31], [-2.0, -2.3, 18.59], [-8.0, -8.26, 18.68], [-8.0, -2.33, 19.47], [-2.0, -2.55, 20.89], [-8.0, -5.25, 21.68], [-8.0, -2.59, 21.77], [-2.0, -8.57, 22.05], [-2.0, -2.72, 23.92], [-2.0, -6.29, 24.95], [-2.0, -0.44, 26.82], [-8.0, -6.42, 27.1], [-8.0, -3.76, 27.19], [-1.99, -6.5, 27.98], [-8.01, -6.69, 29.45], [-8.03, -0.84, 30.08], [-2.01, -6.82, 30.28], [-1.96, -4.16, 30.6], [-7.9, -7.34, 32.42], [-0.32, -0.62, 52.7], [-4.04, -6.55, 51.74], [-3.13, -2.13, 51.82], [-4.99, -4.04, 50.66], [-6.05, -8.28, 50.59], [-6.4, -1.38, 49.78], [-7.34, -5.68, 49.75], [-2.2, -7.11, 48.9], [-1.23, -2.87, 48.98], [-4.07, -4.26, 47.9], [-3.07, 0.03, 47.88], [-5.36, -1.68, 46.95], [-6.36, -6.0, 46.95], [-8.57, -7.7, 45.92], [-7.57, -3.39, 45.92], [-2.41, -4.83, 45.03], [-1.41, -0.52, 45.03], [-4.24, -1.97, 44.14], [-5.24, -6.28, 44.14], [-7.44, -7.99, 43.11], [-6.44, -3.67, 43.11], [-8.65, -5.38, 42.09], [-7.65, -1.06, 42.09], [-2.49, -2.51, 41.2], [-3.49, -6.82, 41.2], [-6.32, -8.27, 40.3], [-5.32, -3.96, 40.3], [-7.54, -5.71, 39.29], [-6.52, -1.39, 39.28], [-0.8, -3.1, 38.33], [-1.81, -7.43, 38.33], [-2.66, -0.2, 37.22], [-3.69, -4.55, 37.33], [-6.53, -6.02, 36.46], [-5.48, -1.69, 36.39], [-7.81, -3.43, 35.59], [-8.86, -7.68, 35.56], [-0.79, -0.96, 34.45], [-1.93, -5.13, 34.57], [-3.59, -2.41, 33.18]], "largest_force_eV_per_A": 0.03}, "notes_on_the_results": {"warnings": ["RbLaSe₂'s bare levels, and so the dipole, are those of its partly filled plane, and may be far from a real surface's. So may the line-up, where the crystals hardly bond."]}, "run_times": ["structure search with the learned potential PET-MAD and D3 (100 atoms): 125 s on 16 vCPUs (Intel Xeon).", "r²SCAN+rVV10 potentials and edges of a bulk crystal in our DFT code (10 atoms): 23 s on 16 vCPUs (AMD EPYC).", "HSE06 band edges of a bulk crystal in our DFT code (10 atoms): 39 s on 16 vCPUs (AMD EPYC).", "r²SCAN+rVV10 potentials and edges of a bulk crystal in our DFT code (4 atoms): 5 s on 16 vCPUs (AMD EPYC).", "HSE06 band edges of a bulk crystal in our DFT code (4 atoms): 10 s on 16 vCPUs (AMD EPYC).", "r²SCAN+rVV10 relaxation of a slab in our DFT code, 2 runs (60 to 100 atoms): 500 to 3,067 s each on 16 vCPUs (Intel Xeon).", "r²SCAN+rVV10 single point of a slab in our DFT code, 2 runs (60 to 100 atoms): 406 to 5,105 s each on 16 vCPUs (Intel Xeon).", "r²SCAN+rVV10 relaxation of a slab in our DFT code (40 atoms): 75 s on 16 vCPUs (Intel Xeon).", "r²SCAN+rVV10 single point of a slab in our DFT code (40 atoms): 115 s on 16 vCPUs (Intel Xeon)."]}